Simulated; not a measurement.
{"film": "amorphous In–Ga–Zn oxide (In:Ga:Zn = 1:1:4)", "defect": "an added H₂ molecule", "series": "H₂ molecules in amorphous In–Ga–Zn oxide (In:Ga:Zn = 1:1:4), from site to site", "method": "Plane-wave PAW DFT in our DFT code, at the one k-point (¼, ¼, ¼) and at the film's own fixed lattice. r²SCAN found the structures, with the middle of a smooth cutoff at 330 eV in the searches and then at 540 eV. HSE06, DD-PBE0 and HISS are single points at those structures, at 510 eV. DD-PBE0 has 1/ε∞ = 0.272 of exact exchange, by the film's calculated ε∞, and HISS is a double range-separated hybrid. An even number of electrons was relaxed without spin, and then tested for a lower magnetic state in r²SCAN, but in the hybrids only at saddles with a narrow gap. \"HSE06, relaxed\" is no single point, but has each structure converged again in HSE06. At each charge DFT relaxed starting structures about the site, and for a full shell that stayed there a learned potential proposed more. The lowest form at the site was taken, which needn't be the lowest in the cell. Where hops were searched, it then settled, step by step, into any lower minimum that it reaches with its electrons kept, either over less than 0.2 eV or, if that minimum is no hop away, by a way no higher than its lowest hop. Values are for the settled form unless they say otherwise. Only intact H₂ was searched, and a split pair may lie lower. Its turning is treated as a harmonic vibration, which is crude in a wide void. A hop moves an O or H by over 1.5 Å to another site, or changes what an H is bonded to. It keeps any trapped electrons at every minimum and saddle on its way, and in r²SCAN has a barrier back of at least 0.15 eV. Its barrier is r²SCAN's highest saddle over the start, with no zero-point energy or correction for images. Where it has several, those within 0.1 eV of that one were tested too, and some lower ones, as where its prefactor is large. Its rate adds the waiting time over any of them that lengthens the wait by a quarter or more in some method. An untested one may still be the slowest. A rate is along that one way, and counts no time in any minimum but the start. A hop's end may fall further. A single hop may be undone, so these aren't the activation energies of diffusion. Climbing-image nudged elastic bands (NEBs) ran towards the likeliest neighbouring minima. A saddle was sought at each hump, and any that converged was relaxed down both sides, until saddles, or NEBs with no hump, joined the two ends, or a few rounds had run. The lowest hops found are given, with each sort of end in turn. Rates are from harmonic transition-state theory with quantum modes and no thermal expansion, times Skodje and Truhlar's tunnelling factor for a parabolic barrier. A prefactor is one saddle's rate divided by exp(−barrier/kT), so it includes the zero-point energy, which the barrier leaves out. Every method's rate has r²SCAN's prefactor, in which any other mode within 15 cm⁻¹ of zero counts as 15. The modes are the whole cell's, at the lower cutoff. Structures and charges are r²SCAN's. In, Ga and Zn count as bonded to O within 2.65, 2.35 and 2.5 Å, and to H within 2.45, 2.2 and 2.25. A bond to O is broken or made if it passes that by 0.15 Å on both sides. Coordinates are in Å from the O, the vacant site, the H or the middle of two H.", "film's_making": "The film is modelled by 6 cubic, periodic and stoichiometric cells of 156 atoms, with no surface and no hydrogen of their own. A learned potential cooled each from a melt, at 10 K/ps from 1,900 to 700 K, at no pressure. 2 more of this film's cells were dropped for beginning to crystallise. r²SCAN relaxed the cells to zero pressure, though a cube keeps a shear stress of about 1 GPa, and aged them: it put a vacancy (neutral, and +2) or a proton at each O, or a hydride beside each metal atom, relaxed, undid that and relaxed again, and kept any form that was over 0.04 eV lower with no O–O or metal–metal bond. A wider search can still find lower ones. A sputtered or ALD film isn't made so, and its structure may differ.", "known_errors": "At 34 sites r²SCAN's search was repeated with twice the effort and another seed. Of their 50 lowest barriers, 37 stayed within 0.05 eV. The rest moved by a median of 24%, and three several-fold, mostly as the defect began in another form. At the full cutoff and with opposite finite differences, 12 hops' r²SCAN prefactors moved by 0.08 of a decade (root mean square; 20%), but the harmonic approximation itself wasn't tested. Converged again in cells eight times as large, in r²SCAN at the lower cutoff, 61 barriers moved by 0.10 eV (root mean square; 12% of their mean), and most where the defect rearranges the film widely. Nine more had saddles whose filled level lay over r²SCAN's conduction edge or within 0.3 eV of it, and at least four of those ionised. Even with their electrons kept at the defect, the nine fell by 25% on average (17% in HSE06 at those structures), and two by over 75%. At the same structures, 31 r²SCAN barriers differed in VASP by 0.05 eV (root mean square; 6%). Against the RPA at the same structures, 36 barriers of defects with H were on average 12% lower in r²SCAN, and 7 to 8% in HSE06 and DD-PBE0, while HISS's scattered by 12%. For 24 of bare vacancies, the root mean square difference was 5% in HSE06 and DD-PBE0, 10% in r²SCAN and 14% in HISS.", "lab_check": "We found no measured barrier or rate that is known to be this defect's, so these values are unchecked. Models of films' anneals and transistors' drift that were built on like calculations have missed their tests against measurements.", "cell": {"atoms": "In12 Ga12 Zn48 O84", "side_Å": 12.46, "film's_density_g/cm³": 5.7}, "site": "cell 3, site 151, an O that was chosen beside its cell's widest void", "charges": [{"charge": "0", "start": {"hydrogen_is": "H₂", "hydrogen": [{"nearest_O_Å": 2.613, "other_H_Å": 0.75, "Bader_charge_e": -0.02}, {"nearest_O_Å": 2.424, "other_H_Å": 0.75, "Bader_charge_e": 0.01}]}, "search": "33 relaxations at neighbouring places, 30 NEBs and 40 saddles", "hops": [{"hop": "from H₂ to one H on metal and a hydroxyl", "saddles_on_the_way": 1, "H_moves_Å": [1.91, 1.4], "film's_change": {"furthest_move": "O by 0.95 Å", "move_over_0.5_Å": "2 O and 1 Zn", "bonds_broken": "2 Zn–O", "bonds_made": "3 Zn–O"}, "saddle": {"its_unstable_mode_moves_most": "H", "hydrogen": [{"nearest_O_Å": 2.248, "its_metals": "Zn at 2.12 Å (4 O), Zn at 2.22 Å (4 O)", "other_H_Å": 0.994, "Bader_charge_e": -0.41}, {"nearest_O_Å": 1.263, "next_O_Å": 2.57, "between_those_O_Å": 3.22, "nearest_O's_metals": "Zn at 1.90 Å (4 O), In at 2.15 Å (5 O), Zn at 2.16 Å (5 O)", "other_H_Å": 0.994, "Bader_charge_e": 0.39}], "atoms_within_3.5_Å_of_the_moving_H_xyz": "H 0.00 0.00 0.00; H 0.23 -0.86 0.43; O -0.44 1.12 -0.38; Zn -2.42 0.30 -0.10; O 2.35 -0.38 -0.96; O 1.25 1.09 2.04; In -0.43 2.14 1.51; O -1.93 0.65 1.80; Zn 2.56 0.72 0.64; Zn 1.11 -0.96 2.36; Zn -0.05 1.95 -2.04; Zn 1.76 -2.30 -0.29; O -2.48 -1.02 -1.52; Zn 1.74 -0.39 -2.95", "imaginary_wavenumber_cm⁻¹": 945}, "end": {"hydrogen_is": "one H on metal and a hydroxyl", "hydrogen": [{"nearest_O_Å": 2.416, "its_metals": "Zn at 1.61 Å (3 O), Zn at 1.82 Å (4 O)", "other_H_Å": 1.811, "Bader_charge_e": -0.44}, {"nearest_O_Å": 0.976, "next_O_Å": 2.29, "between_those_O_Å": 3.16, "nearest_O's_metals": "Zn at 1.93 Å (4 O), In at 2.26 Å (5 O), Zn at 2.29 Å (5 O)", "other_H_Å": 1.811, "Bader_charge_e": 0.59}]}, "end_over_the_start_eV": {"r²SCAN": 0.14, "HSE06": 0.12, "DD-PBE0": 0.12, "HISS": 0.21, "HSE06, relaxed": 0.12}, "barrier_eV": {"r²SCAN": 0.68, "HSE06": 0.76, "DD-PBE0": 0.78, "HISS": 0.96, "HSE06, relaxed": 0.76}, "barrier's_range_across_methods": {"eV": 0.27, "percent_of_their_mean": 35}, "zero-point_change_eV": -0.09, "rates": {"100 °C": {"prefactor_THz": 150.0, "log10_of_the_rate_per_second": {"r²SCAN": 4.9, "HSE06": 3.9, "DD-PBE0": 3.6, "HISS": 1.2, "HSE06, relaxed": 3.9}, "range_in_decades": 3.7, "H's_rate_over_D's": 3.8}, "250 °C": {"prefactor_THz": 44.0, "log10_of_the_rate_per_second": {"r²SCAN": 7.1, "HSE06": 6.3, "DD-PBE0": 6.1, "HISS": 4.4, "HSE06, relaxed": 6.3}, "range_in_decades": 2.6, "H's_rate_over_D's": 2.8}, "400 °C": {"prefactor_THz": 23.0, "log10_of_the_rate_per_second": {"r²SCAN": 8.2, "HSE06": 7.7, "DD-PBE0": 7.5, "HISS": 6.2, "HSE06, relaxed": 7.7}, "range_in_decades": 2.1, "H's_rate_over_D's": 2.4}}}, {"hop": "from H₂ to one H on metal and a hydroxyl", "saddles_on_the_way": 1, "H_moves_Å": [1.33, 2.14], "film's_change": {"furthest_move": "O by 0.71 Å", "move_over_0.5_Å": "2 O and 2 Zn", "bonds_broken": "2 Zn–O"}, "saddle": {"its_unstable_mode_moves_most": "H", "hydrogen": [{"nearest_O_Å": 2.255, "its_metals": "Zn at 1.77 Å (3 O)", "other_H_Å": 0.902, "Bader_charge_e": -0.33}, {"nearest_O_Å": 1.357, "next_O_Å": 2.99, "between_those_O_Å": 3.22, "nearest_O's_metals": "Zn at 1.90 Å (4 O), Zn at 1.94 Å (4 O), Zn at 2.01 Å (5 O)", "its_metals": "Zn at 2.01 Å (3 O)", "other_H_Å": 0.902, "Bader_charge_e": 0.33}], "atoms_within_3.5_Å_of_the_moving_H_xyz": "H 0.00 0.00 0.00; H -0.67 -0.50 0.34; O 0.90 0.86 -0.54; Zn 0.36 -1.94 0.42; Zn 0.71 2.22 0.84; Zn 0.40 0.57 -2.46; O 2.28 -1.90 0.39; O -1.26 -0.45 -2.68; Zn 0.03 -0.10 3.04; O 0.33 -1.89 2.41; O -1.00 2.97 0.29; Zn 2.63 1.34 -1.16; O -0.12 1.85 2.66; O -0.71 -3.14 -0.67", "imaginary_wavenumber_cm⁻¹": 562}, "end": {"hydrogen_is": "one H on metal and a hydroxyl", "hydrogen": [{"nearest_O_Å": 2.426, "its_metals": "Zn at 1.72 Å (3 O), Zn at 1.94 Å (4 O)", "other_H_Å": 1.507, "Bader_charge_e": -0.47}, {"nearest_O_Å": 0.988, "next_O_Å": 2.71, "between_those_O_Å": 3.28, "nearest_O's_metals": "Zn at 1.94 Å (4 O), Zn at 2.01 Å (4 O), Zn at 2.10 Å (5 O)", "other_H_Å": 1.507, "Bader_charge_e": 0.57}]}, "end_over_the_start_eV": {"r²SCAN": 0.42, "HSE06": 0.3, "DD-PBE0": 0.27, "HISS": 0.2, "HSE06, relaxed": 0.29}, "barrier_eV": {"r²SCAN": 0.69, "HSE06": 0.63, "DD-PBE0": 0.63, "HISS": 0.59, "HSE06, relaxed": 0.63}, "barrier's_range_across_methods": {"eV": 0.1, "percent_of_their_mean": 16}, "zero-point_change_eV": 0.02, "rates": {"100 °C": {"prefactor_THz": 7.0, "log10_of_the_rate_per_second": {"r²SCAN": 3.5, "HSE06": 4.3, "DD-PBE0": 4.4, "HISS": 4.9, "HSE06, relaxed": 4.3}, "range_in_decades": 1.4, "H's_rate_over_D's": 2.0}, "250 °C": {"prefactor_THz": 5.5, "log10_of_the_rate_per_second": {"r²SCAN": 6.1, "HSE06": 6.6, "DD-PBE0": 6.7, "HISS": 7.1, "HSE06, relaxed": 6.6}, "range_in_decades": 1.0, "H's_rate_over_D's": 2.0}, "400 °C": {"prefactor_THz": 4.4, "log10_of_the_rate_per_second": {"r²SCAN": 7.5, "HSE06": 7.9, "DD-PBE0": 8.0, "HISS": 8.2, "HSE06, relaxed": 7.9}, "range_in_decades": 0.8, "H's_rate_over_D's": 1.9}}}, {"hop": "H₂ moves to another place", "saddles_on_the_way": 1, "H_moves_Å": [3.09, 3.23], "film's_change": {"furthest_move": "O by 0.78 Å", "move_over_0.5_Å": "1 O and 1 Zn", "bonds_broken": "1 Zn–O"}, "saddle": {"its_unstable_mode_moves_most": "H", "hydrogen": [{"nearest_O_Å": 2.164, "its_metals": "Zn at 2.20 Å (3 O)", "other_H_Å": 0.748, "Bader_charge_e": 0.02}, {"nearest_O_Å": 2.313, "its_metals": "Zn at 2.05 Å (3 O)", "other_H_Å": 0.748, "Bader_charge_e": -0.03}], "atoms_within_3.5_Å_of_the_moving_H_xyz": "H 0.00 0.00 0.00; H 0.64 -0.27 0.29; Zn -1.10 -1.34 1.11; O 0.12 0.34 -2.29; O -0.98 -2.05 -0.63; Zn 1.58 1.29 -1.22; O -2.02 1.38 0.03; O 2.11 1.30 0.56; O -0.28 -0.36 2.57; Ga -0.11 -1.48 -2.19; In 1.11 1.31 2.36; In -1.54 1.55 -1.94; O 0.41 2.89 -1.50; O -2.88 -0.94 1.68", "imaginary_wavenumber_cm⁻¹": 259}, "end": {"hydrogen_is": "H₂", "hydrogen": [{"nearest_O_Å": 2.115, "its_metals": "Zn at 2.12 Å (3 O)", "other_H_Å": 0.759, "Bader_charge_e": -0.03}, {"nearest_O_Å": 1.957, "its_metals": "Zn at 2.13 Å (3 O)", "other_H_Å": 0.759, "Bader_charge_e": 0.0}]}, "end_over_the_start_eV": {"r²SCAN": 0.79, "HSE06": 0.75, "DD-PBE0": 0.74, "HISS": 0.69, "HSE06, relaxed": 0.75}, "barrier_eV": {"r²SCAN": 0.94, "HSE06": 0.92, "DD-PBE0": 0.92, "HISS": 0.9, "HSE06, relaxed": 0.92}, "barrier's_range_across_methods": {"eV": 0.04, "percent_of_their_mean": 5}, "zero-point_change_eV": 0.05, "rates": {"100 °C": {"prefactor_THz": 1.7, "log10_of_the_rate_per_second": {"r²SCAN": -0.4, "HSE06": -0.2, "DD-PBE0": -0.2, "HISS": 0.1, "HSE06, relaxed": -0.2}, "range_in_decades": 0.6, "H's_rate_over_D's": 1.1}, "250 °C": {"prefactor_THz": 2.3, "log10_of_the_rate_per_second": {"r²SCAN": 3.3, "HSE06": 3.5, "DD-PBE0": 3.5, "HISS": 3.7, "HSE06, relaxed": 3.5}, "range_in_decades": 0.4, "H's_rate_over_D's": 1.2}, "400 °C": {"prefactor_THz": 2.7, "log10_of_the_rate_per_second": {"r²SCAN": 5.4, "HSE06": 5.5, "DD-PBE0": 5.6, "HISS": 5.7, "HSE06, relaxed": 5.5}, "range_in_decades": 0.3, "H's_rate_over_D's": 1.3}}}]}], "note_on_the_runs": "A run of rough relaxations has up to four, with the time of all and the steps of the longest.", "run_times": ["rough r²SCAN relaxations of a search, in our DFT code, 9 runs (158 atoms): 140 to 430 s each on 8 vCPUs (AMD EPYC).", "rough r²SCAN bands, with their saddles and descents, in our DFT code, 30 runs (158 atoms): 200 to 2,009 s each on 8 vCPUs (AMD EPYC).", "r²SCAN saddle search and single point, in our DFT code, 3 runs (158 atoms): 280 to 312 s each on 8 vCPUs (AMD EPYC).", "single points in HSE06, DD-PBE0, HISS, with the search for lower states, in our DFT code, 6 runs (158 atoms): 48 to 59 s each on one H200.", "HSE06 saddle search and single point, in our DFT code, 3 runs (158 atoms): 25 to 35 s each on one H200.", "r²SCAN relaxation and single point, in our DFT code, 3 runs (158 atoms): 223 to 387 s each on 8 vCPUs (AMD EPYC, Intel Xeon).", "HSE06 relaxation and single point, in our DFT code, 3 runs (158 atoms): 20 to 31 s each on one H200.", "the whole cell's rough r²SCAN force constants, by finite differences, in our DFT code, 4 runs (158 atoms): 138 to 173 s each on one H200."]}